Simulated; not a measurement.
{"formula": "Ag2PO4", "space_group": "P-1", "property": "magnetic ground state among collinear orders", "method": {"name": "r²SCAN", "program": "dft", "known_error": "On insulators without a U in our tests, it told rightly whether a magnet has a net moment or is an antiferromagnet in 124 of 135, missed measured ordered moments by 0.4 μB on average, and gave an order to 9 of 22 that really have none. Its competing phases and elements may have used any of our builds. Put on one zero, their energies agreed within 0.13 meV per atom in nine of ten, but about one magnetic run in fifty ended in another state."}, "notes": ["The moments are spins alone, and a site's is that within a sphere whose radius is about 0.4 of its atom's shortest bond.", "A label such as Ag1 counts that element's sites, in the structure's order."], "caution": "Some of these results are doubtful; see the notes after them.", "structure": {"cell": {"a": 6.482, "b": 6.544, "c": 9.754, "alpha": 69.01, "beta": 78.73, "gamma": 84.29}, "sites": [["Ag", "2i", 0.0348, 0.1149, 0.2226], ["Ag", "2i", 0.2022, 0.3085, 0.4938], ["Ag", "2i", 0.4082, 0.1689, 0.8484], ["Ag", "2i", 0.4545, 0.6152, 0.8595], ["P", "2i", 0.1349, 0.715, 0.1197], ["P", "2i", 0.2865, 0.8064, 0.499], ["O", "2i", 0.0911, 0.2619, 0.8084], ["O", "2i", 0.1347, 0.6464, 0.488], ["O", "2i", 0.1561, 0.7303, 0.9542], ["O", "2i", 0.2126, 0.0424, 0.4079], ["O", "2i", 0.2358, 0.4939, 0.2054], ["O", "2i", 0.2621, 0.9083, 0.1206], ["O", "2i", 0.2729, 0.7907, 0.661], ["O", "2i", 0.5079, 0.7546, 0.4278]], "relaxed_in": "r²SCAN", "starting_structure": "a guess, made by putting other elements into another crystal's structure, and relaxing or resizing it with learned potentials"}, "values": {"magnetic_order": "antiferromagnetic", "kind_of_order_is_decided_in_this_method": true, "net_moment_μB_per_formula_unit": 0.0, "site_moments_μB": {"Ag1": [0.28, -0.28], "Ag2": [0.37, -0.37], "O3": [0.06, -0.06], "O4": [0.03, -0.03], "O6": [0.06, -0.06], "O7": [0.05, -0.05], "O8": [0.07, -0.07]}, "list_of_orders": [{"order": "the ground state's order (spins opposed in none of the Ag1–Ag2 pairs at 3.30 Å, all of the Ag2–Ag2 pairs at 3.47 Å, all of the Ag1–Ag2 pairs at 3.71 Å and all of the Ag2–Ag2 pairs at 4.90 Å)", "energy_meV_per_magnetic_atom": -14.1}, {"order": "spins opposed in none of the Ag1–Ag2 pairs at 3.30 Å, all of the Ag2–Ag2 pairs at 3.47 Å, none of the Ag1–Ag2 pairs at 3.71 Å and none of the Ag2–Ag2 pairs at 4.90 Å", "energy_meV_per_magnetic_atom": -6.9}, {"order": "spins opposed in all of the Ag1–Ag2 pairs at 3.30 Å, none of the Ag2–Ag2 pairs at 3.47 Å, all of the Ag1–Ag2 pairs at 3.71 Å and all of the Ag2–Ag2 pairs at 4.90 Å", "energy_meV_per_magnetic_atom": -3.5}, {"order": "parallel spins", "energy_meV_per_magnetic_atom": 0}]}, "ground_state": {"method": "r²SCAN", "program": "dft", "energy_above_hull_meV_per_atom": 23}, "notes_on_the_results": {"notes": ["By their coarse meshes of k-points, the list's energies can be several meV off.", "The crystal lies 23 meV per atom above another structure of this formula, one built by analogy with a form of Ag₂SO₄, in space group Fddd.", "Spins are parallel out to 3.37 Å, and opposed in all of the Ag2–Ag2 pairs at 3.46 Å and in all of the Ag1–Ag2 pairs at 3.68 Å. The spins form alternating (101) layers, 2.5 to 3.2 Å apart.", "This is the lowest state found from 19 collinear starts. The list's distances and energies, per magnetic atom, are from rougher runs with fewer k-points, on the structure relaxed from parallel spins. With the two compared states relaxed and with the full k-points, this state lies 18.9 meV per magnetic atom below parallel spins. The list leaves out further states, from −3.5 up. The atoms that count as magnetic here are half of the Ag.", "Without a U, the gap in r²SCAN of a compound with moments on an open d shell can be several times too narrow."]}}